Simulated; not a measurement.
{"series": "The (1 0 11)[010] symmetric tilt boundary in C11b crystals", "what_changes": "the crystal", "about": "These values are gathered from the members' own records, and the series may have further members that aren't given here. A pair of members is compared in the methods that have both. The methods disagree on it if two put it in opposite orders, each by more than any stated margin, and it's otherwise too close to tell if one is within that margin. Signs are counted likewise. A percentage is null where the mean size is within the margin. Agreement between methods doesn't show that they're right.", "quantities": [{"quantity": "the boundary's energy, in J/m²", "methods_and_checks": [{"for": ["MoSi2"], "about": "DFT at 0 K in the DFT code, on the lowest form that a search with potentials found, but for any that was set aside. r²SCAN relaxed it, and PBEsol and RPBE are single points, scaled to their own bulk volumes. The boundary has the crystal's own composition. The parted faces keep the boundary's repeat, with no larger reconstruction, and may keep part of the boundary. A larger repeat or a further search may find a weaker cut. Our energies of conducting compounds' boundaries have no lab check, as we found no usable measurement."}, {"for": ["WSi2"], "about": "DFT at 0 K in the DFT code, on the lowest form that a search with potentials found, but for any that was set aside. r²SCAN relaxed it, and PBEsol and RPBE are single points, scaled to their own bulk volumes. The boundary has the crystal's own composition. The parted faces keep the boundary's repeat, or a small multiple of it, with no larger reconstruction, and may keep part of the boundary. A larger repeat or a further search may find a weaker cut. Our energies of conducting compounds' boundaries have no lab check, as we found no usable measurement."}], "members": [{"member": "MoSi2", "r²SCAN": 2.249, "PBEsol": 2.238, "RPBE": 2.005}, {"member": "WSi2", "r²SCAN": 2.337, "PBEsol": 2.301, "RPBE": 2.067}], "agreement": {"margin": 0.02, "all methods": {"on_each_member's_sign": {"agree": 2, "disagree": 0}, "on_each_pair's_order": {"agree": 1, "disagree": 0}}, "PBEsol against r²SCAN": {"on_each_member's_sign": {"agree": 2, "disagree": 0}, "on_each_pair's_order": {"agree": 1, "disagree": 0}, "mean_difference": -0.0235, "mean_absolute_difference_as_percent_of_the_mean_size": 1.0, "mean_absolute_difference_in_changes_between_members_as_percent_of_their_mean_size": 28.4}, "RPBE against r²SCAN": {"on_each_member's_sign": {"agree": 2, "disagree": 0}, "on_each_pair's_order": {"agree": 1, "disagree": 0}, "mean_difference": -0.257, "mean_absolute_difference_as_percent_of_the_mean_size": 11.2, "mean_absolute_difference_in_changes_between_members_as_percent_of_their_mean_size": 29.5}}}, {"quantity": "the work of separation, in J/m²", "methods_and_checks": [{"for": ["MoSi2"], "about": "DFT at 0 K in the DFT code, on the lowest form that a search with potentials found, but for any that was set aside. r²SCAN relaxed it, and PBEsol and RPBE are single points, scaled to their own bulk volumes. The boundary has the crystal's own composition. The parted faces keep the boundary's repeat, with no larger reconstruction, and may keep part of the boundary. A larger repeat or a further search may find a weaker cut. Our energies of conducting compounds' boundaries have no lab check, as we found no usable measurement."}, {"for": ["WSi2"], "about": "DFT at 0 K in the DFT code, on the lowest form that a search with potentials found, but for any that was set aside. r²SCAN relaxed it, and PBEsol and RPBE are single points, scaled to their own bulk volumes. The boundary has the crystal's own composition. The parted faces keep the boundary's repeat, or a small multiple of it, with no larger reconstruction, and may keep part of the boundary. A larger repeat or a further search may find a weaker cut. Our energies of conducting compounds' boundaries have no lab check, as we found no usable measurement."}], "members": [{"member": "MoSi2", "r²SCAN": 2.87, "PBEsol": 3.21, "RPBE": 2.46}, {"member": "WSi2", "r²SCAN": 3.14, "PBEsol": 3.47, "RPBE": 2.68}], "agreement": {"margin": 0.04, "all methods": {"on_each_member's_sign": {"agree": 2, "disagree": 0}, "on_each_pair's_order": {"agree": 1, "disagree": 0}}, "PBEsol against r²SCAN": {"on_each_member's_sign": {"agree": 2, "disagree": 0}, "on_each_pair's_order": {"agree": 1, "disagree": 0}, "mean_difference": 0.335, "mean_absolute_difference_as_percent_of_the_mean_size": 11.1, "mean_absolute_difference_in_changes_between_members_as_percent_of_their_mean_size": 3.7}, "RPBE against r²SCAN": {"on_each_member's_sign": {"agree": 2, "disagree": 0}, "on_each_pair's_order": {"agree": 1, "disagree": 0}, "mean_difference": -0.435, "mean_absolute_difference_as_percent_of_the_mean_size": 14.5, "mean_absolute_difference_in_changes_between_members_as_percent_of_their_mean_size": 18.5}}}, {"quantity": "the excess volume, in Å³/Å²", "methods_and_checks": [{"for": ["MoSi2"], "about": "DFT at 0 K in the DFT code, on the lowest form that a search with potentials found, but for any that was set aside. r²SCAN relaxed it, and PBEsol and RPBE are single points, scaled to their own bulk volumes. The boundary has the crystal's own composition. The parted faces keep the boundary's repeat, with no larger reconstruction, and may keep part of the boundary. A larger repeat or a further search may find a weaker cut. Our energies of conducting compounds' boundaries have no lab check, as we found no usable measurement."}, {"for": ["WSi2"], "about": "DFT at 0 K in the DFT code, on the lowest form that a search with potentials found, but for any that was set aside. r²SCAN relaxed it, and PBEsol and RPBE are single points, scaled to their own bulk volumes. The boundary has the crystal's own composition. The parted faces keep the boundary's repeat, or a small multiple of it, with no larger reconstruction, and may keep part of the boundary. A larger repeat or a further search may find a weaker cut. Our energies of conducting compounds' boundaries have no lab check, as we found no usable measurement."}], "members": [{"member": "MoSi2", "r²SCAN": 0.35}, {"member": "WSi2", "r²SCAN": 0.35}]}]}